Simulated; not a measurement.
{"material": "I4₁/amd YSi₂(001) on Pna2₁ BiInO₃(100)", "family": "metals on semiconductors and insulators", "design": {"substrate": "BiInO3", "film": "YSi2", "fit": 1}, "method": "One abrupt interface between two stoichiometric slabs in vacuum, at 0 K, with the film strained to the substrate. Indices are on the axes of each space group's standard setting. Each crystal was relaxed beforehand in r²SCAN+rVV10 in VASP. The learned potential PET-MAD ranked its faces and endings, and with D3 chose the arrangement, and but for magnetic metals and some other magnets set the film's thinning and inner displacements and each slab's far face, which DFT holds as they are. r²SCAN+rVV10 in our DFT code (PAW, 480 eV, dipole correction) relaxed up to 6 Å on each side of the interface, and the same atoms of each slab alone, for up to three pairs of endings. The values are those of the pair with the highest work of separation less the cost of its two cuts, which is the potential's less what the bare slabs gain in DFT. Band edges are those of the unstrained bulk crystals in HSE06, plus any spin–orbit shift, lined up by the atoms' potentials in each slab's middle, and followed to the interface along any field there. The spin–orbit shifts of BiInO₃ are HSE06's own, on that build. They're how far the whole zone's edges move, against the mean potential, when the coupling is turned on.", "check_against_measurements": {"summary": "The barriers were compared with published measurements on 249 pairs, whatever face was measured and with a pair's two barriers related by its measured gap, and were 0.45 eV off for electrons and 0.53 for holes (root mean square), with the largest misses on wide gaps. Their differences between two substrates under one metal beat predicting none, though for electrons only narrowly without the gaps of over 5 eV, but those between two metals on one substrate didn't: they were 0.44 eV off against 0.38, though 70% of those measured at 0.2 eV or more had the right sign. The works were compared with those of 62 pairs, mostly from liquid drops on ceramics or glass and then raised by 28% (the median by which the solid metals' calculated surface energies exceed their liquids' measured surface tensions), and were 0.76 J/m² too high on average, most of all on nitrides, SiC and diamond, and their differences were worse than predicting none (1.04 against 0.54 J/m²). The dipole is unchecked. Where two metals' barriers were calculated to differ by 0.65 eV or more, the measured difference was typically a third of that, so a ranking of metals is the calculation's, and may not hold in real contacts. The 25 electron barriers that were calculated at 0.6 eV or less, with 1.5 eV or more for holes, were 0.5 eV too low on average. About a fifth of the library was added after this comparison: most of its magnets, ordered alloys and semimetals, every crystal of over 24 atoms, and those with Pr, Nd or a noble gas. Eleven electron barriers with those metals, seven of them Cr's, were then 0.77 eV off, or 0.43 without Cr on BN, which was 2.2 eV too low. Three more were stopped unfinished.", "properties": {"electron barrier": {"bar": "missed, with an error in a change of substrate of 0.63 eV, against a bar of 0.40 and 1.31 for predicting no change", "least_change_taken_as_resolved": "0.65 eV"}, "hole barrier": {"bar": "missed, with an error in a change of substrate of 0.80 eV, against a bar of 0.40 and 1.71 for predicting no change", "least_change_taken_as_resolved": "0.8 eV"}}, "failed": {"a barrier's change between two metals on one substrate": "an error of 0.44 eV, against a bar of 0.40 and 0.38 for predicting no change", "work of separation": "an error in a change of 1.04 J/m², against a bar of 0.45 and 0.54 for predicting no change"}}, "known_limit": "Against measurements of liquid metals on crystals with a gap, this method's works of separation did worse than predicting no change. They are those of ideal, clean faces, and can be many times the measured ones, above all on diamond, SiC and nitrides.", "warnings": ["Nothing tests how far the two crystals would react in time, or whether this interface could be grown. Other faces, endings or oxygen contents can give very different values."], "caution": "Some of these results are doubtful; see the notes after them.", "substrate": {"formula": "BiInO3", "space_group": "Pna2_1", "lattice_lengths_A": [5.972, 5.618, 8.322], "face": "(100)", "cells_in_the_ending": 1, "outer_planes_before_relaxing": "O₂, BiO at 0.9 Å, In₂O at 1.3 Å, Bi at 1.6 Å", "on_the_relaxed_bare_face": "each element's outermost atom lies at a depth of 0.0 Å for O, 0.5 Å for Bi and 1.1 Å for In", "hse06_gap_eV": 3.68, "r2scan_rvv10_gap_without_spin_orbit_coupling_eV": 3.42, "spin_orbit_coupling_included": true, "bare_ionisation_energy_eV": 6.92, "bare_electron_affinity_eV": 3.24}, "film": {"formula": "YSi2", "space_group": "I4_1/amd", "lattice_lengths_A": [3.953, 3.953, 14.593], "face": "(001)", "cells_in_the_ending": 1, "outer_planes_before_relaxing": "Si, Y at 1.2 Å, Si at 2.4 Å", "on_the_relaxed_bare_face": "each element's outermost atom lies at a depth of 0.0 Å for Si and 1.1 Å for Y", "note": "The lattice lengths are the unstrained crystal's, and the bare levels the strained film's.", "bare_work_function_eV": 4.53}, "fit": "6 cells of YSi₂(001) on 2 of BiInO₃(100), with [1-10] along [010], in 93.5 Å² and 212 atoms; the film is strained by +0.5% and −0.8% in the plane and +0.3% along its normal", "values": {"electron_barrier_eV": 1.28, "hole_barrier_eV": 2.39, "work_of_separation_J_per_m2": 1.52, "shortest_distance_across_A": 1.64, "interface_dipole_eV": 0.01}, "standard_errors": {}, "definitions": {"electron_barrier_eV": "The substrate's conduction edge less the Fermi level.", "hole_barrier_eV": "The Fermi level less the substrate's valence edge.", "work_of_separation_J_per_m2": "The energy to part the interface into two relaxed slabs, with the film still strained.", "shortest_distance_across_A": "The shortest distance between an atom of the substrate and one of the film.", "interface_dipole_eV": "How far joining raises the film's levels against the substrate's, from where a common vacuum level puts them."}, "search": ["the learned potential PET-MAD, with D3's dispersion, relaxed 32 placings, and has a work of separation of 1.46 J/m² for this one", "BiInO₃ ends, before relaxing and in one cell of its face, in O₂, BiO at 0.9 Å, In₂O at 1.3 Å, Bi at 1.6 Å", "YSi₂ ends, before relaxing and in one cell of its face, in Si, Y at 1.2 Å, Si at 2.4 Å"], "other_endings": [], "bonding": "shortest distance across 1.64 Å (Si–O, the film's atom first); contacts within 1.17 times their covalent radii and 0.7 Å of both atoms' shortest: Si–O 5.3 per nm² at 1.64–1.73 Å, Y–O 1.1 per nm² at 2.34 Å, Si–Bi 2.1 per nm² at 2.64–2.68 Å", "structure": {"cell_A": [[5.618, 0.0, 0.0], [0.0, 16.645, 0.0], [0.0, 0.0, 48.0]], "symbols": "O O Bi O In In O Bi O O O O Bi O In In O Bi O O O O Bi O In In O Bi O O O O Bi O In In O Bi O O O O Bi O In In O Bi O O O O Bi O In In O Bi O O O O Bi O In In O Bi O O O O Bi O In In O Bi O O O O Bi O In In O Bi O O O O Bi O In In O Bi O O O O Bi O In In O Bi O O O O Bi O In In O Bi O O O O Bi O In In O Bi O O O O Bi O In In O Bi O O Si Y Si Si Y Si Si Y Si Si Y Si Si Y Si Si Y Si Si Y Si Si Y Si Si Y Si Si Y Si Si Y Si Si Y Si Si Y Si Si Y Si Si Y Si Si Y Si Si Y Si Si Y Si Si Y Si Si Y Si Si Y Si Si Y Si Si Y Si Si Y Si", "substrate_atoms": 140, "positions_from_the_learned_potential_A": [[3.83, 5.84, 6.82], [3.94, 1.86, 6.9], [3.04, 8.32, 7.36], [0.73, 3.95, 7.52], [5.56, 5.93, 7.95], [0.02, 2.03, 8.02], [4.98, 8.03, 8.21], [2.85, 4.31, 8.01], [1.87, 6.19, 8.79], [1.8, 1.15, 8.91], [4.52, 5.35, 9.71], [4.77, 1.95, 9.97], [5.58, 8.25, 10.52], [2.13, 3.85, 10.51], [2.78, 5.98, 10.83], [2.78, 1.85, 10.79], [3.44, 8.02, 11.1], [5.61, 4.11, 11.24], [0.9, 6.11, 11.83], [1.09, 1.2, 12.06], [3.9, 5.37, 12.59], [3.71, 1.94, 12.84], [2.82, 8.31, 13.47], [0.64, 3.87, 13.54], [5.62, 6.02, 13.82], [0.0, 1.86, 13.82], [4.98, 8.03, 14.1], [2.8, 4.15, 14.17], [1.91, 6.1, 14.8], [1.72, 1.2, 15.05], [4.52, 5.37, 15.58], [4.72, 1.94, 15.83], [5.61, 8.31, 16.46], [2.17, 3.87, 16.53], [2.81, 6.02, 16.81], [2.81, 1.86, 16.81], [3.45, 8.03, 17.08], [0.01, 4.15, 17.16], [0.9, 6.1, 17.79], [1.09, 1.2, 18.04], [3.9, 5.37, 18.56], [3.71, 1.94, 18.81], [2.82, 8.31, 19.44], [0.64, 3.87, 19.51], [5.62, 6.02, 19.79], [0.0, 1.86, 19.79], [4.98, 8.03, 20.07], [2.8, 4.15, 20.14], [1.91, 6.1, 20.77], [1.72, 1.2, 21.02], [4.52, 5.37, 21.55], [4.72, 1.89, 21.82], [0.1, 8.37, 22.4], [2.2, 3.85, 22.56], [2.87, 5.97, 22.74], [2.8, 1.83, 22.74], [3.43, 8.08, 23.02], [0.12, 4.14, 23.15], [1.0, 6.09, 23.79], [1.03, 1.15, 24.07], [3.84, 5.9, 24.69], [3.61, 1.79, 24.72], [3.16, 7.95, 25.18], [0.41, 3.88, 25.35], [0.15, 5.98, 25.8], [5.43, 1.88, 25.81], [5.19, 8.05, 25.68], [3.1, 3.9, 26.58], [1.41, 6.79, 27.47], [1.54, 1.11, 27.08], [3.83, 14.16, 6.82], [3.94, 10.18, 6.9], [3.04, 0.0, 7.36], [0.73, 12.27, 7.52], [5.56, 14.26, 7.95], [0.02, 10.35, 8.02], [4.98, 16.36, 8.21], [2.85, 12.63, 8.01], [1.87, 14.51, 8.79], [1.8, 9.47, 8.91], [4.52, 13.68, 9.71], [4.77, 10.28, 9.97], [5.58, 16.57, 10.52], [2.13, 12.17, 10.51], [2.78, 14.3, 10.83], [2.78, 10.17, 10.79], [3.44, 16.34, 11.1], [5.61, 12.43, 11.24], [0.9, 14.43, 11.83], [1.09, 9.53, 12.06], [3.9, 13.69, 12.59], [3.71, 10.26, 12.84], [2.82, 16.63, 13.47], [0.64, 12.19, 13.54], [5.62, 14.34, 13.82], [0.0, 10.18, 13.82], [4.98, 16.36, 14.1], [2.8, 12.47, 14.17], [1.91, 14.42, 14.8], [1.72, 9.53, 15.05], [4.52, 13.69, 15.58], [4.72, 10.26, 15.83], [5.61, 16.63, 16.46], [2.17, 12.19, 16.53], [2.81, 14.34, 16.81], [2.81, 10.18, 16.81], [3.45, 16.36, 17.08], [0.01, 12.47, 17.16], [0.9, 14.42, 17.79], [1.09, 9.53, 18.04], [3.9, 13.69, 18.56], [3.71, 10.26, 18.81], [2.82, 16.63, 19.44], [0.64, 12.19, 19.51], [5.62, 14.34, 19.79], [0.0, 10.18, 19.79], [4.98, 16.36, 20.07], [2.8, 12.47, 20.14], [1.91, 14.42, 20.77], [1.72, 9.53, 21.02], [4.52, 13.69, 21.55], [4.74, 10.28, 21.8], [5.58, 16.59, 22.39], [2.17, 12.2, 22.51], [2.8, 14.28, 22.77], [2.84, 10.21, 22.77], [3.39, 16.29, 23.07], [0.04, 12.44, 23.15], [0.92, 14.44, 23.87], [1.1, 9.68, 23.91], [3.87, 13.66, 24.57], [3.78, 10.37, 24.81], [2.64, 16.58, 25.24], [0.74, 12.12, 25.45], [5.53, 14.25, 25.85], [0.13, 10.08, 25.77], [4.84, 16.33, 26.18], [2.99, 12.14, 26.02], [1.7, 14.73, 27.13], [1.57, 9.55, 27.35], [0.25, 12.19, 41.18], [0.25, 9.41, 40.08], [0.26, 12.19, 38.89], [1.66, 10.79, 37.64], [4.46, 10.79, 36.44], [1.66, 10.79, 35.33], [0.25, 9.41, 34.06], [0.24, 12.2, 32.93], [0.3, 9.43, 31.75], [4.48, 10.84, 30.56], [1.62, 10.85, 29.34], [4.42, 10.71, 28.29], [0.25, 1.09, 41.18], [0.25, 14.96, 40.08], [0.26, 1.09, 38.89], [1.66, 16.34, 37.64], [4.46, 16.34, 36.44], [1.66, 16.34, 35.33], [0.25, 14.96, 34.06], [0.26, 1.09, 32.93], [0.21, 15.02, 31.74], [4.49, 16.34, 30.38], [1.69, 16.28, 28.99], [4.48, 16.31, 27.96], [3.06, 14.96, 41.18], [3.06, 12.19, 40.08], [3.07, 14.96, 38.89], [4.46, 13.56, 37.64], [1.66, 13.57, 36.44], [4.46, 13.57, 35.33], [3.06, 12.18, 34.06], [3.05, 14.95, 32.96], [3.02, 12.22, 31.73], [1.62, 13.66, 30.5], [4.39, 13.56, 29.37], [1.45, 13.45, 28.19], [0.25, 6.64, 41.18], [0.25, 3.86, 40.08], [0.26, 6.64, 38.89], [1.66, 5.24, 37.64], [4.46, 5.24, 36.44], [1.66, 5.25, 35.33], [0.25, 3.86, 34.06], [0.24, 6.63, 32.9], [0.3, 3.8, 31.71], [4.45, 5.2, 30.57], [1.61, 5.3, 29.32], [4.41, 5.43, 28.28], [3.06, 3.86, 41.18], [3.06, 1.09, 40.08], [3.07, 3.86, 38.89], [4.46, 2.47, 37.64], [1.66, 2.47, 36.44], [4.46, 2.47, 35.33], [3.06, 1.08, 34.06], [3.06, 3.83, 32.92], [3.09, 0.99, 31.73], [1.69, 2.37, 30.45], [4.47, 2.45, 29.38], [1.53, 2.44, 28.14], [3.06, 9.41, 41.18], [3.06, 6.64, 40.08], [3.07, 9.41, 38.89], [4.46, 8.02, 37.64], [1.66, 8.02, 36.44], [4.46, 8.02, 35.33], [3.06, 6.63, 34.06], [3.07, 9.4, 32.91], [3.01, 6.62, 31.72], [1.72, 8.08, 30.43], [4.53, 8.04, 29.56], [2.24, 8.15, 27.94]], "relaxed_positions_A": [[3.83, 5.84, 6.82], [3.94, 1.86, 6.9], [3.04, 8.32, 7.36], [0.73, 3.95, 7.52], [5.56, 5.93, 7.95], [0.02, 2.03, 8.02], [4.98, 8.03, 8.21], [2.85, 4.31, 8.01], [1.87, 6.19, 8.79], [1.8, 1.15, 8.91], [4.52, 5.35, 9.71], [4.77, 1.95, 9.97], [5.58, 8.25, 10.52], [2.13, 3.85, 10.51], [2.78, 5.98, 10.83], [2.78, 1.85, 10.79], [3.44, 8.02, 11.1], [5.61, 4.11, 11.24], [0.9, 6.11, 11.83], [1.09, 1.2, 12.06], [3.9, 5.37, 12.59], [3.71, 1.94, 12.84], [2.82, 8.31, 13.47], [0.64, 3.87, 13.54], [5.62, 6.02, 13.82], [0.0, 1.86, 13.82], [4.98, 8.03, 14.1], [2.8, 4.15, 14.17], [1.91, 6.1, 14.8], [1.72, 1.2, 15.05], [4.52, 5.37, 15.58], [4.72, 1.94, 15.83], [5.61, 8.31, 16.46], [2.17, 3.87, 16.53], [2.81, 6.02, 16.81], [2.81, 1.86, 16.81], [3.45, 8.03, 17.08], [0.01, 4.15, 17.16], [0.9, 6.1, 17.79], [1.09, 1.2, 18.04], [3.9, 5.37, 18.56], [3.71, 1.94, 18.81], [2.82, 8.31, 19.44], [0.64, 3.87, 19.51], [5.62, 6.02, 19.79], [0.0, 1.86, 19.79], [4.98, 8.03, 20.07], [2.8, 4.15, 20.14], [1.91, 6.1, 20.77], [1.72, 1.2, 21.02], [4.52, 5.37, 21.55], [4.71, 1.88, 21.81], [0.13, 8.4, 22.42], [2.2, 3.84, 22.54], [2.9, 5.98, 22.77], [2.79, 1.84, 22.75], [3.44, 8.06, 22.98], [0.12, 4.17, 23.18], [1.03, 6.07, 23.77], [0.98, 1.12, 24.12], [3.93, 5.89, 24.67], [3.58, 1.74, 24.75], [3.28, 8.07, 25.15], [0.45, 3.89, 25.39], [0.2, 5.99, 25.77], [5.41, 1.9, 25.84], [5.29, 8.03, 25.74], [3.18, 3.87, 26.7], [1.49, 6.62, 27.43], [1.5, 1.13, 27.13], [3.83, 14.16, 6.82], [3.94, 10.18, 6.9], [3.04, 0.0, 7.36], [0.73, 12.27, 7.52], [5.56, 14.26, 7.95], [0.02, 10.35, 8.02], [4.98, 16.36, 8.21], [2.85, 12.63, 8.01], [1.87, 14.51, 8.79], [1.8, 9.47, 8.91], [4.52, 13.68, 9.71], [4.77, 10.28, 9.97], [5.58, 16.57, 10.52], [2.13, 12.17, 10.51], [2.78, 14.3, 10.83], [2.78, 10.17, 10.79], [3.44, 16.34, 11.1], [5.61, 12.43, 11.24], [0.9, 14.43, 11.83], [1.09, 9.53, 12.06], [3.9, 13.69, 12.59], [3.71, 10.26, 12.84], [2.82, 16.63, 13.47], [0.64, 12.19, 13.54], [5.62, 14.34, 13.82], [0.0, 10.18, 13.82], [4.98, 16.36, 14.1], [2.8, 12.47, 14.17], [1.91, 14.42, 14.8], [1.72, 9.53, 15.05], [4.52, 13.69, 15.58], [4.72, 10.26, 15.83], [5.61, 16.63, 16.46], [2.17, 12.19, 16.53], [2.81, 14.34, 16.81], [2.81, 10.18, 16.81], [3.45, 16.36, 17.08], [0.01, 12.47, 17.16], [0.9, 14.42, 17.79], [1.09, 9.53, 18.04], [3.9, 13.69, 18.56], [3.71, 10.26, 18.81], [2.82, 16.63, 19.44], [0.64, 12.19, 19.51], [5.62, 14.34, 19.79], [0.0, 10.18, 19.79], [4.98, 16.36, 20.07], [2.8, 12.47, 20.14], [1.91, 14.42, 20.77], [1.72, 9.53, 21.02], [4.52, 13.69, 21.55], [4.76, 10.27, 21.78], [5.54, 16.58, 22.41], [2.17, 12.2, 22.47], [2.8, 14.26, 22.78], [2.89, 10.25, 22.8], [3.35, 16.33, 23.07], [0.02, 12.46, 23.24], [0.94, 14.48, 23.9], [1.19, 9.66, 23.91], [3.93, 13.74, 24.47], [3.93, 10.14, 24.71], [2.58, 16.54, 25.22], [0.55, 12.16, 25.48], [5.48, 14.22, 25.8], [0.24, 10.09, 25.74], [4.77, 16.31, 26.32], [3.25, 12.23, 26.59], [1.28, 14.77, 27.36], [1.47, 9.4, 27.46], [0.16, 12.23, 41.26], [0.17, 9.46, 40.17], [0.17, 12.23, 38.97], [1.57, 10.83, 37.72], [4.38, 10.84, 36.53], [1.57, 10.84, 35.41], [0.16, 9.45, 34.15], [0.18, 12.24, 33.01], [0.21, 9.43, 31.83], [4.38, 10.85, 30.67], [1.57, 10.76, 29.43], [4.4, 10.61, 28.39], [0.16, 1.13, 41.26], [0.17, 15.0, 40.17], [0.17, 1.13, 38.97], [1.57, 16.38, 37.72], [4.38, 16.38, 36.53], [1.57, 16.39, 35.41], [0.16, 15.0, 34.15], [0.18, 1.11, 33.0], [0.15, 15.05, 31.78], [4.44, 16.33, 30.34], [1.61, 16.3, 29.1], [4.36, 16.36, 28.0], [2.97, 15.0, 41.26], [2.97, 12.23, 40.17], [2.98, 15.0, 38.97], [4.38, 13.61, 37.72], [1.57, 13.61, 36.53], [4.38, 13.61, 35.41], [2.97, 12.22, 34.15], [2.97, 14.98, 33.04], [2.94, 12.25, 31.81], [1.58, 13.66, 30.56], [4.38, 13.54, 29.55], [1.56, 13.41, 28.28], [0.16, 6.68, 41.26], [0.17, 3.91, 40.17], [0.17, 6.68, 38.97], [1.57, 5.29, 37.72], [4.38, 5.29, 36.53], [1.57, 5.29, 35.41], [0.16, 3.9, 34.15], [0.14, 6.65, 33.0], [0.27, 3.78, 31.79], [4.39, 5.17, 30.7], [1.57, 5.27, 29.43], [4.42, 5.44, 28.43], [2.97, 3.91, 41.26], [2.97, 1.13, 40.17], [2.98, 3.91, 38.97], [4.38, 2.51, 37.72], [1.57, 2.51, 36.53], [4.38, 2.52, 35.41], [2.97, 1.13, 34.15], [2.99, 3.87, 33.02], [3.07, 0.99, 31.78], [1.64, 2.36, 30.5], [4.44, 2.47, 29.48], [1.47, 2.46, 28.18], [2.97, 9.46, 41.26], [2.97, 6.68, 40.17], [2.98, 9.46, 38.97], [4.38, 8.06, 37.72], [1.57, 8.06, 36.53], [4.38, 8.06, 35.41], [2.97, 6.68, 34.15], [2.97, 9.44, 33.01], [2.94, 6.62, 31.82], [1.58, 8.02, 30.53], [4.38, 8.03, 29.7], [2.2, 8.01, 27.93]], "largest_force_eV_per_A": 0.047}, "notes_on_the_results": {"warnings": ["The crystals have begun to react or mix, and the values include that. These atoms have lost at least half of their shortest bonds to their own crystal, and are bonded to the other: 1 Bi of BiInO₃ (from O to Si) and 3 O of BiInO₃ (from Bi to Si).", "The comparison with measurements had no search of the whole zone, and took every spin–orbit shift from r²SCAN, so it doesn't test how the edges of BiInO₃ are found here."]}, "run_times": ["structure search with the learned potential PET-MAD and D3 (212 atoms): 805 s on 16 vCPUs (AMD EPYC).", "r²SCAN+rVV10 potentials and edges of a bulk crystal in our DFT code (20 atoms): 10 s on 16 vCPUs (AMD EPYC).", "HSE06 band edges of a bulk crystal in our DFT code (20 atoms): 13 s on 60 vCPUs (AMD EPYC).", "r²SCAN+rVV10 relaxation of a slab in our DFT code, 3 runs (72 to 212 atoms): 46 to 1,531 s each on 16 vCPUs (AMD EPYC).", "r²SCAN+rVV10 single point of a slab in our DFT code (212 atoms): 321 s on 60 vCPUs (Intel Xeon).", "r²SCAN+rVV10 single point of a slab in our DFT code, 2 runs (72 to 140 atoms): 26 to 222 s each on 16 vCPUs (AMD EPYC).", "HSE06 band edges of BiInO₃, at listed points and over the zone, in our DFT code (20 atoms): 39 s on 16 vCPUs (Intel Xeon).", "HSE06 band edges of BiInO₃ over the zone, without and with spin–orbit coupling, each started from r²SCAN, in our DFT code (20 atoms): 426 s on 16 vCPUs (Intel Xeon)."]}